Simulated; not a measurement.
{"series": "Adsorption of AlMe3 on the H-ended close-packed faces of group IV", "what_changes": "the crystal", "about": "These values are gathered from the members' own records, and the series may have further members that aren't given here. A pair of members is compared in the methods that have both. The methods disagree on it if two put it in opposite orders, each by more than any stated margin, and it's otherwise too close to tell if one is within that margin. Signs are counted likewise. A percentage is null where the mean size is within the margin. Agreement between methods doesn't show that they're right.", "quantities": [{"quantity": "adsorption energy, in eV", "methods_and_checks": ["Plane-wave PAW DFT, with one adsorbate in a periodic slab's cell. A learned potential proposed the poses, r²SCAN+rVV10 relaxed the best, and the other functionals took its lowest structure, which they relaxed again on metals and left as it was elsewhere, so another form may be lower in them. Each value is for the lowest structure found in which the adsorbate stays whole, counted from the clean slab and the free adsorbate, and is negative for binding. A member that reacted in every start, or in effect in its lowest structure, is missing. Reactions weren't searched for and no barrier was calculated, so a member with no remark on a lower product may be only metastable too. Members can also differ in their cell, as each one's coverage shows, and unlike surfaces in their slab's thickness and in how fully they're ended."], "members": [{"member": "4H-SiC(000-1), with one H on each top C atom", "note": "1.0 per nm²; no bond to the surface; counted from the monomer, though its vapour can be largely dimers; its class is unchecked against measurements", "r²SCAN+rVV10": -0.45, "rev-vdW-DF2": -0.42, "RPBE-D3": -0.52, "HSE06-D3": -0.59, "ωB97M-V": -0.54}, {"member": "4H-SiC(0001), with one H on each top Si atom", "note": "1.0 per nm²; no bond to the surface; counted from the monomer, though its vapour can be largely dimers; its class is unchecked against measurements", "r²SCAN+rVV10": -0.37, "rev-vdW-DF2": -0.36, "RPBE-D3": -0.39, "HSE06-D3": -0.52, "ωB97M-V": -0.45}, {"member": "Si(111), with one H on each top Si atom", "note": "0.9 per nm²; Al partly bonded to the surface's H at 2.08 Å; counted from the monomer, though its vapour can be largely dimers; its class is unchecked against measurements", "r²SCAN+rVV10": -0.4, "rev-vdW-DF2": -0.42, "RPBE-D3": -0.41, "HSE06-D3": -0.55, "ωB97M-V": -0.45}, {"member": "Ge(111), with one H on each top Ge atom", "note": "0.8 per nm²; Al partly bonded to the surface's H at 2.00 Å; counted from the monomer, though its vapour can be largely dimers; its class is unchecked against measurements", "r²SCAN+rVV10": -0.45, "rev-vdW-DF2": -0.43, "RPBE-D3": -0.45, "HSE06-D3": -0.6, "ωB97M-V": -0.46}], "agreement": {"margin": 0.05, "all methods": {"on_each_member's_sign": {"agree": 4, "disagree": 0}, "on_each_pair's_order": {"agree": 1, "disagree": 0, "too_close_to_tell": 5}}, "rev-vdW-DF2 against r²SCAN+rVV10": {"on_each_member's_sign": {"agree": 4, "disagree": 0}, "on_each_pair's_order": {"agree": 2, "disagree": 0, "too_close_to_tell": 4}, "mean_difference": 0.01, "mean_absolute_difference_as_percent_of_the_mean_size": 4.8, "mean_absolute_difference_in_changes_between_members_as_percent_of_their_mean_size": null}, "RPBE-D3 against r²SCAN+rVV10": {"on_each_member's_sign": {"agree": 4, "disagree": 0}, "on_each_pair's_order": {"agree": 2, "disagree": 0, "too_close_to_tell": 4}, "mean_difference": -0.025, "mean_absolute_difference_as_percent_of_the_mean_size": 6.0, "mean_absolute_difference_in_changes_between_members_as_percent_of_their_mean_size": null}, "HSE06-D3 against r²SCAN+rVV10": {"on_each_member's_sign": {"agree": 4, "disagree": 0}, "on_each_pair's_order": {"agree": 2, "disagree": 0, "too_close_to_tell": 4}, "mean_difference": -0.147, "mean_absolute_difference_as_percent_of_the_mean_size": 35.3, "mean_absolute_difference_in_changes_between_members_as_percent_of_their_mean_size": null}, "ωB97M-V against r²SCAN+rVV10": {"on_each_member's_sign": {"agree": 4, "disagree": 0}, "on_each_pair's_order": {"agree": 1, "disagree": 0, "too_close_to_tell": 5}, "mean_difference": -0.0575, "mean_absolute_difference_as_percent_of_the_mean_size": 13.8, "mean_absolute_difference_in_changes_between_members_as_percent_of_their_mean_size": null}}}]}